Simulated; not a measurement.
{"series": "Paramagnetic defects on a site of O in hafnon, HfSiO₄, at the charge 0", "what_changes": "what is there (a small v is a vacancy)", "about": "These values are gathered from the members' own records, and the series may have further members that aren't given here. A pair of members is compared in the methods that have both. The methods disagree on it if two put it in opposite orders, each by more than any stated margin, and it's otherwise too close to tell if one is within that margin. Signs are counted likewise. A percentage is null where the mean size is within the margin. Agreement between methods doesn't show that they're right.", "quantities": [{"quantity": "the principal hyperfine coupling of ¹⁷⁷Hf, for the shell and along the axis where it's largest in HSE06, in MHz", "methods_and_checks": ["These are calculated by DFT in VASP, in HSE06, a dielectric-dependent PBE0, r²SCAN and PBEsol, all at HSE06's static structure, with no spin–orbit coupling. Even in the hybrids, a small isotropic part can be off by tens of per cent or more for that reason, as each record's tests on radicals show. Each cell has one k-point. For the same spin density a coupling goes as 1/S. Against measured couplings, HSE06's median error in size was 7% for nuclei other than transition-metal guests' own, which passed our check, and 39% for those, which missed it: d³ and d⁵ ions were too small, and the d⁷ and d⁸ ions of Co, Ni and Cu too large."], "members": [{"member": "F_O, S = 1/2", "note": "never the lowest charge", "HSE06": 20.6, "DD-PBE0": 20.5, "r²SCAN": 20.3, "PBEsol": 23.2}, {"member": "N_O, S = 1/2", "HSE06": -25.5, "DD-PBE0": -25.9, "r²SCAN": -28.6, "PBEsol": -22.1}], "agreement": {"margin": 1.0, "all methods": {"on_each_member's_sign": {"agree": 2, "disagree": 0}, "on_each_pair's_order": {"agree": 1, "disagree": 0}}, "DD-PBE0 against HSE06": {"on_each_member's_sign": {"agree": 2, "disagree": 0}, "on_each_pair's_order": {"agree": 1, "disagree": 0}, "mean_difference": -0.25, "mean_absolute_difference_as_percent_of_the_mean_size": 1.1, "mean_absolute_difference_in_changes_between_members_as_percent_of_their_mean_size": 0.7}, "r²SCAN against HSE06": {"on_each_member's_sign": {"agree": 2, "disagree": 0}, "on_each_pair's_order": {"agree": 1, "disagree": 0}, "mean_difference": -1.7, "mean_absolute_difference_as_percent_of_the_mean_size": 7.4, "mean_absolute_difference_in_changes_between_members_as_percent_of_their_mean_size": 6.1}, "PBEsol against HSE06": {"on_each_member's_sign": {"agree": 2, "disagree": 0}, "on_each_pair's_order": {"agree": 1, "disagree": 0}, "mean_difference": 3.0, "mean_absolute_difference_as_percent_of_the_mean_size": 13.0, "mean_absolute_difference_in_changes_between_members_as_percent_of_their_mean_size": 1.7}}}, {"quantity": "the principal hyperfine coupling of ¹⁷O, for the shell and along the axis where it's largest in HSE06, in MHz", "methods_and_checks": ["These are calculated by DFT in VASP, in HSE06, a dielectric-dependent PBE0, r²SCAN and PBEsol, all at HSE06's static structure, with no spin–orbit coupling. Even in the hybrids, a small isotropic part can be off by tens of per cent or more for that reason, as each record's tests on radicals show. Each cell has one k-point. For the same spin density a coupling goes as 1/S. Against measured couplings, HSE06's median error in size was 7% for nuclei other than transition-metal guests' own, which passed our check, and 39% for those, which missed it: d³ and d⁵ ions were too small, and the d⁷ and d⁸ ions of Co, Ni and Cu too large."], "members": [{"member": "F_O, S = 1/2", "note": "never the lowest charge", "HSE06": -89.5, "DD-PBE0": -90.0, "r²SCAN": -93.6, "PBEsol": -85.0}, {"member": "N_O, S = 1/2", "HSE06": -15.5, "DD-PBE0": -15.4, "r²SCAN": -17.7, "PBEsol": -16.5}], "agreement": {"margin": 1.0, "all methods": {"on_each_member's_sign": {"agree": 2, "disagree": 0}, "on_each_pair's_order": {"agree": 1, "disagree": 0}}, "DD-PBE0 against HSE06": {"on_each_member's_sign": {"agree": 2, "disagree": 0}, "on_each_pair's_order": {"agree": 1, "disagree": 0}, "mean_difference": -0.2, "mean_absolute_difference_as_percent_of_the_mean_size": 0.6, "mean_absolute_difference_in_changes_between_members_as_percent_of_their_mean_size": 0.8}, "r²SCAN against HSE06": {"on_each_member's_sign": {"agree": 2, "disagree": 0}, "on_each_pair's_order": {"agree": 1, "disagree": 0}, "mean_difference": -3.15, "mean_absolute_difference_as_percent_of_the_mean_size": 6.0, "mean_absolute_difference_in_changes_between_members_as_percent_of_their_mean_size": 2.6}, "PBEsol against HSE06": {"on_each_member's_sign": {"agree": 2, "disagree": 0}, "on_each_pair's_order": {"agree": 1, "disagree": 0}, "mean_difference": 1.75, "mean_absolute_difference_as_percent_of_the_mean_size": 5.2, "mean_absolute_difference_in_changes_between_members_as_percent_of_their_mean_size": 7.4}}}, {"quantity": "the principal hyperfine coupling of ²⁹Si, for the shell and along the axis where it's largest in HSE06, in MHz", "methods_and_checks": ["These are calculated by DFT in VASP, in HSE06, a dielectric-dependent PBE0, r²SCAN and PBEsol, all at HSE06's static structure, with no spin–orbit coupling. Even in the hybrids, a small isotropic part can be off by tens of per cent or more for that reason, as each record's tests on radicals show. Each cell has one k-point. For the same spin density a coupling goes as 1/S. Against measured couplings, HSE06's median error in size was 7% for nuclei other than transition-metal guests' own, which passed our check, and 39% for those, which missed it: d³ and d⁵ ions were too small, and the d⁷ and d⁸ ions of Co, Ni and Cu too large."], "members": [{"member": "F_O, S = 1/2", "note": "never the lowest charge", "HSE06": -900.0, "DD-PBE0": -903.0, "r²SCAN": -905.0, "PBEsol": -857.0}, {"member": "N_O, S = 1/2", "HSE06": 36.4, "DD-PBE0": 36.7, "r²SCAN": 38.0, "PBEsol": 33.0}], "agreement": {"margin": 1.0, "all methods": {"on_each_member's_sign": {"agree": 2, "disagree": 0}, "on_each_pair's_order": {"agree": 1, "disagree": 0}}, "DD-PBE0 against HSE06": {"on_each_member's_sign": {"agree": 2, "disagree": 0}, "on_each_pair's_order": {"agree": 1, "disagree": 0}, "mean_difference": -1.35, "mean_absolute_difference_as_percent_of_the_mean_size": 0.4, "mean_absolute_difference_in_changes_between_members_as_percent_of_their_mean_size": 0.4}, "r²SCAN against HSE06": {"on_each_member's_sign": {"agree": 2, "disagree": 0}, "on_each_pair's_order": {"agree": 1, "disagree": 0}, "mean_difference": -1.7, "mean_absolute_difference_as_percent_of_the_mean_size": 0.7, "mean_absolute_difference_in_changes_between_members_as_percent_of_their_mean_size": 0.7}, "PBEsol against HSE06": {"on_each_member's_sign": {"agree": 2, "disagree": 0}, "on_each_pair's_order": {"agree": 1, "disagree": 0}, "mean_difference": 19.8, "mean_absolute_difference_as_percent_of_the_mean_size": 5.0, "mean_absolute_difference_in_changes_between_members_as_percent_of_their_mean_size": 5.0}}}]}